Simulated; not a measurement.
{"series": "Selective deposition: each precursor on a layer of EtOH [ethanol] on amorphous SiO₂ with 4.1 OH per nm²", "what_changes": "the precursor", "about": "These values are gathered from the members' own records, and the series may have further members that aren't given here. A pair of members is compared in the methods that have both. The methods disagree on it if two put it in opposite orders, each by more than any stated margin, and it's otherwise too close to tell if one is within that margin. Signs are counted likewise. A percentage is null where the mean size is within the margin. Agreement between methods doesn't show that they're right.", "quantities": [{"quantity": "the whole precursor's adsorption energy on the full layer, in eV", "methods_and_checks": ["Plane-wave PAW DFT on slabs in the DFT code. Learned potentials proposed the structures, r²SCAN+rVV10 converged them, and any other method is a single point on those. Energies have no zero-point terms. Each member has the fastest of its searched reactions, by transition-state theory at 250 °C and 10 Pa, so the sort can change along the series. A product can fall back until its by-product leaves, or until a further step uses it up, which is assumed to take a second. An H atom that splits off an arriving molecule on a metal is assumed not to return. The layer is one packing in a small periodic cell, on an ideal slab, and a missing molecule repeats in every cell. A real layer has a range of gaps, and boundaries and dirt, and can spread aside to make room. A co-reactant can also change it, as by hydrolysing a silane's remaining ligands. So these numbers don't say whether a real film grows. No barrier in a layer has been checked against a measurement. Forty cases on layers were searched again, from another seed and with twice the effort. In r²SCAN+rVV10, 76 bound states moved by 0.06 eV on average (5% of the binding), and three were lower by 0.2 to 0.9 eV. 126 reactions' tops moved by 0.15 eV (13% of their mean distance from the gas's level): 12 were lower by 0.2 to 1.3 eV, and 14 higher by 0.2 to 1.0. So the fastest rate at 250 °C moved over a hundredfold on 17 of 75 faces. Both searches share their potentials and their rules for sites, and can miss the same path. These are calculated steps on ideal slabs, and no forecast of whether or where a film grows, even where the methods agree. A rule that we built on such steps called 22 of 50 published cases of selective deposition rightly (44%), where always saying “no selectivity” gets 25."], "members": [{"member": "MoCl₅ [molybdenum pentachloride]", "r²SCAN+rVV10": -0.63, "rev-vdW-DF2": -0.55, "optB88-vdW": -0.85, "HSE06-D3(BJ)": -0.81}, {"member": "MoF₆ [molybdenum hexafluoride]", "r²SCAN+rVV10": -0.42, "rev-vdW-DF2": -0.3, "optB88-vdW": -0.5, "HSE06-D3(BJ)": -0.41}, {"member": "MoOCl₄ [tetrachlorooxomolybdenum]", "r²SCAN+rVV10": -0.65, "rev-vdW-DF2": -0.58, "optB88-vdW": -0.86, "HSE06-D3(BJ)": -0.79}, {"member": "MoO₂Cl₂ [dichlorodioxomolybdenum]", "r²SCAN+rVV10": -0.82, "rev-vdW-DF2": -0.63, "optB88-vdW": -0.91, "HSE06-D3(BJ)": -0.88, "ωB97M-V": -0.91}], "agreement": {"margin": 0.1, "all methods": {"on_each_member's_sign": {"agree": 4, "disagree": 0}, "on_each_pair's_order": {"agree": 3, "disagree": 0, "too_close_to_tell": 3}}, "rev-vdW-DF2 against r²SCAN+rVV10": {"on_each_member's_sign": {"agree": 4, "disagree": 0}, "on_each_pair's_order": {"agree": 3, "disagree": 0, "too_close_to_tell": 3}, "mean_difference": 0.115, "mean_absolute_difference_as_percent_of_the_mean_size": 18.3, "mean_absolute_difference_in_changes_between_members_as_percent_of_their_mean_size": 32.8}, "optB88-vdW against r²SCAN+rVV10": {"on_each_member's_sign": {"agree": 4, "disagree": 0}, "on_each_pair's_order": {"agree": 3, "disagree": 0, "too_close_to_tell": 3}, "mean_difference": -0.15, "mean_absolute_difference_as_percent_of_the_mean_size": 23.8, "mean_absolute_difference_in_changes_between_members_as_percent_of_their_mean_size": 44.3}, "HSE06-D3(BJ) against r²SCAN+rVV10": {"on_each_member's_sign": {"agree": 4, "disagree": 0}, "on_each_pair's_order": {"agree": 3, "disagree": 0, "too_close_to_tell": 3}, "mean_difference": -0.0925, "mean_absolute_difference_as_percent_of_the_mean_size": 15.5, "mean_absolute_difference_in_changes_between_members_as_percent_of_their_mean_size": 53.3}}}, {"quantity": "the energy of the fastest reaction's top on the full layer, from the reactants, in eV", "methods_and_checks": ["Plane-wave PAW DFT on slabs in the DFT code. Learned potentials proposed the structures, r²SCAN+rVV10 converged them, and any other method is a single point on those. Energies have no zero-point terms. Each member has the fastest of its searched reactions, by transition-state theory at 250 °C and 10 Pa, so the sort can change along the series. A product can fall back until its by-product leaves, or until a further step uses it up, which is assumed to take a second. An H atom that splits off an arriving molecule on a metal is assumed not to return. The layer is one packing in a small periodic cell, on an ideal slab, and a missing molecule repeats in every cell. A real layer has a range of gaps, and boundaries and dirt, and can spread aside to make room. A co-reactant can also change it, as by hydrolysing a silane's remaining ligands. So these numbers don't say whether a real film grows. No barrier in a layer has been checked against a measurement. Forty cases on layers were searched again, from another seed and with twice the effort. In r²SCAN+rVV10, 76 bound states moved by 0.06 eV on average (5% of the binding), and three were lower by 0.2 to 0.9 eV. 126 reactions' tops moved by 0.15 eV (13% of their mean distance from the gas's level): 12 were lower by 0.2 to 1.3 eV, and 14 higher by 0.2 to 1.0. So the fastest rate at 250 °C moved over a hundredfold on 17 of 75 faces. Both searches share their potentials and their rules for sites, and can miss the same path. These are calculated steps on ideal slabs, and no forecast of whether or where a film grows, even where the methods agree. A rule that we built on such steps called 22 of 50 published cases of selective deposition rightly (44%), where always saying “no selectivity” gets 25."], "members": [{"member": "MoCl₅ [molybdenum pentachloride]", "note": "[C₂H₅O]* + MoCl₅ → Cl* + [C₂H₅O]MoCl₄, where the inhibitor's group is in square brackets.", "r²SCAN+rVV10": 0.41, "rev-vdW-DF2": 0.48, "optB88-vdW": 0.21, "HSE06-D3(BJ)": 0.35}, {"member": "MoF₆ [molybdenum hexafluoride]", "note": "[C₂H₅O]* + MoF₆ → F* + [C₂H₅O]MoF₅, where the inhibitor's group is in square brackets.", "r²SCAN+rVV10": 0.36, "rev-vdW-DF2": 0.6, "optB88-vdW": 0.38, "HSE06-D3(BJ)": 0.61}, {"member": "MoOCl₄ [tetrachlorooxomolybdenum]", "note": "[C₂H₅O]* + MoOCl₄ → Cl* + [C₂H₅O]MoOCl₃, where the inhibitor's group is in square brackets.", "r²SCAN+rVV10": 0.5, "rev-vdW-DF2": 0.55, "optB88-vdW": 0.3, "HSE06-D3(BJ)": 0.49}, {"member": "MoO₂Cl₂ [dichlorodioxomolybdenum]", "note": "[C₂H₅O]* + MoO₂Cl₂ → Cl* + [C₂H₅O]MoO₂Cl, where the inhibitor's group is in square brackets.", "r²SCAN+rVV10": 0.54, "rev-vdW-DF2": 0.67, "optB88-vdW": 0.47, "HSE06-D3(BJ)": 0.57, "ωB97M-V": 0.52}], "agreement": {"margin": 0.1, "all methods": {"on_each_member's_sign": {"agree": 4, "disagree": 0}, "on_each_pair's_order": {"agree": 1, "disagree": 1, "too_close_to_tell": 4}}, "rev-vdW-DF2 against r²SCAN+rVV10": {"on_each_member's_sign": {"agree": 4, "disagree": 0}, "on_each_pair's_order": {"agree": 1, "disagree": 0, "too_close_to_tell": 5}, "mean_difference": 0.123, "mean_absolute_difference_as_percent_of_the_mean_size": 27.1, "mean_absolute_difference_in_changes_between_members_as_percent_of_their_mean_size": 100.0}, "optB88-vdW against r²SCAN+rVV10": {"on_each_member's_sign": {"agree": 4, "disagree": 0}, "on_each_pair's_order": {"agree": 1, "disagree": 0, "too_close_to_tell": 5}, "mean_difference": -0.113, "mean_absolute_difference_as_percent_of_the_mean_size": 27.1, "mean_absolute_difference_in_changes_between_members_as_percent_of_their_mean_size": 125.4}, "HSE06-D3(BJ) against r²SCAN+rVV10": {"on_each_member's_sign": {"agree": 4, "disagree": 0}, "on_each_pair's_order": {"agree": 1, "disagree": 1, "too_close_to_tell": 4}, "mean_difference": 0.0525, "mean_absolute_difference_as_percent_of_the_mean_size": 19.3, "mean_absolute_difference_in_changes_between_members_as_percent_of_their_mean_size": 154.0}}}, {"quantity": "the whole precursor's adsorption energy on the layer with one molecule missing, in eV", "methods_and_checks": ["Plane-wave PAW DFT on slabs in the DFT code. Learned potentials proposed the structures, r²SCAN+rVV10 converged them, and any other method is a single point on those. Energies have no zero-point terms. Each member has the fastest of its searched reactions, by transition-state theory at 250 °C and 10 Pa, so the sort can change along the series. A product can fall back until its by-product leaves, or until a further step uses it up, which is assumed to take a second. An H atom that splits off an arriving molecule on a metal is assumed not to return. The layer is one packing in a small periodic cell, on an ideal slab, and a missing molecule repeats in every cell. A real layer has a range of gaps, and boundaries and dirt, and can spread aside to make room. A co-reactant can also change it, as by hydrolysing a silane's remaining ligands. So these numbers don't say whether a real film grows. No barrier in a layer has been checked against a measurement. Forty cases on layers were searched again, from another seed and with twice the effort. In r²SCAN+rVV10, 76 bound states moved by 0.06 eV on average (5% of the binding), and three were lower by 0.2 to 0.9 eV. 126 reactions' tops moved by 0.15 eV (13% of their mean distance from the gas's level): 12 were lower by 0.2 to 1.3 eV, and 14 higher by 0.2 to 1.0. So the fastest rate at 250 °C moved over a hundredfold on 17 of 75 faces. Both searches share their potentials and their rules for sites, and can miss the same path. These are calculated steps on ideal slabs, and no forecast of whether or where a film grows, even where the methods agree. A rule that we built on such steps called 22 of 50 published cases of selective deposition rightly (44%), where always saying “no selectivity” gets 25."], "members": [{"member": "MoCl₅ [molybdenum pentachloride]", "r²SCAN+rVV10": -1.08, "rev-vdW-DF2": -0.94, "optB88-vdW": -1.16, "HSE06-D3(BJ)": -1.12}, {"member": "MoF₆ [molybdenum hexafluoride]", "r²SCAN+rVV10": -0.36, "rev-vdW-DF2": -0.27, "optB88-vdW": -0.44, "HSE06-D3(BJ)": -0.37}, {"member": "MoOCl₄ [tetrachlorooxomolybdenum]", "r²SCAN+rVV10": -1.0, "rev-vdW-DF2": -0.86, "optB88-vdW": -1.08, "HSE06-D3(BJ)": -1.05, "ωB97M-V": -1.05}, {"member": "MoO₂Cl₂ [dichlorodioxomolybdenum]", "r²SCAN+rVV10": -0.85, "rev-vdW-DF2": -0.69, "optB88-vdW": -0.92, "HSE06-D3(BJ)": -0.92, "ωB97M-V": -0.91}], "agreement": {"margin": 0.1, "all methods": {"on_each_member's_sign": {"agree": 4, "disagree": 0}, "on_each_pair's_order": {"agree": 5, "disagree": 0, "too_close_to_tell": 1}}, "rev-vdW-DF2 against r²SCAN+rVV10": {"on_each_member's_sign": {"agree": 4, "disagree": 0}, "on_each_pair's_order": {"agree": 5, "disagree": 0, "too_close_to_tell": 1}, "mean_difference": 0.133, "mean_absolute_difference_as_percent_of_the_mean_size": 16.1, "mean_absolute_difference_in_changes_between_members_as_percent_of_their_mean_size": 9.1}, "optB88-vdW against r²SCAN+rVV10": {"on_each_member's_sign": {"agree": 4, "disagree": 0}, "on_each_pair's_order": {"agree": 5, "disagree": 0, "too_close_to_tell": 1}, "mean_difference": -0.0775, "mean_absolute_difference_as_percent_of_the_mean_size": 9.4, "mean_absolute_difference_in_changes_between_members_as_percent_of_their_mean_size": 1.3}, "HSE06-D3(BJ) against r²SCAN+rVV10": {"on_each_member's_sign": {"agree": 4, "disagree": 0}, "on_each_pair's_order": {"agree": 5, "disagree": 0, "too_close_to_tell": 1}, "mean_difference": -0.0425, "mean_absolute_difference_as_percent_of_the_mean_size": 5.2, "mean_absolute_difference_in_changes_between_members_as_percent_of_their_mean_size": 8.2}, "ωB97M-V against r²SCAN+rVV10": {"on_each_member's_sign": {"agree": 2, "disagree": 0}, "on_each_pair's_order": {"agree": 1, "disagree": 0}, "mean_difference": -0.055, "mean_absolute_difference_as_percent_of_the_mean_size": 5.9, "mean_absolute_difference_in_changes_between_members_as_percent_of_their_mean_size": 6.7}}}, {"quantity": "the energy of the fastest reaction's top on the layer with one molecule missing, from the reactants, in eV", "methods_and_checks": ["Plane-wave PAW DFT on slabs in the DFT code. Learned potentials proposed the structures, r²SCAN+rVV10 converged them, and any other method is a single point on those. Energies have no zero-point terms. Each member has the fastest of its searched reactions, by transition-state theory at 250 °C and 10 Pa, so the sort can change along the series. A product can fall back until its by-product leaves, or until a further step uses it up, which is assumed to take a second. An H atom that splits off an arriving molecule on a metal is assumed not to return. The layer is one packing in a small periodic cell, on an ideal slab, and a missing molecule repeats in every cell. A real layer has a range of gaps, and boundaries and dirt, and can spread aside to make room. A co-reactant can also change it, as by hydrolysing a silane's remaining ligands. So these numbers don't say whether a real film grows. No barrier in a layer has been checked against a measurement. Forty cases on layers were searched again, from another seed and with twice the effort. In r²SCAN+rVV10, 76 bound states moved by 0.06 eV on average (5% of the binding), and three were lower by 0.2 to 0.9 eV. 126 reactions' tops moved by 0.15 eV (13% of their mean distance from the gas's level): 12 were lower by 0.2 to 1.3 eV, and 14 higher by 0.2 to 1.0. So the fastest rate at 250 °C moved over a hundredfold on 17 of 75 faces. Both searches share their potentials and their rules for sites, and can miss the same path. These are calculated steps on ideal slabs, and no forecast of whether or where a film grows, even where the methods agree. A rule that we built on such steps called 22 of 50 published cases of selective deposition rightly (44%), where always saying “no selectivity” gets 25."], "members": [{"member": "MoCl₅ [molybdenum pentachloride]", "note": "O–H* + MoCl₅ → O–MoCl₄* + HCl. Its top is a constrained structure, and no saddle.", "r²SCAN+rVV10": -0.36, "rev-vdW-DF2": -0.25, "optB88-vdW": -0.46, "HSE06-D3(BJ)": -0.39}, {"member": "MoF₆ [molybdenum hexafluoride]", "note": "O–H* + MoF₆ → O–MoF₅* + HF.", "r²SCAN+rVV10": 0.18, "rev-vdW-DF2": 0.43, "optB88-vdW": 0.31, "HSE06-D3(BJ)": 0.35}, {"member": "MoOCl₄ [tetrachlorooxomolybdenum]", "note": "O–H* + MoOCl₄ → O–MoOCl₃* + HCl.", "r²SCAN+rVV10": -0.17, "rev-vdW-DF2": -0.07, "optB88-vdW": -0.23, "HSE06-D3(BJ)": -0.18, "ωB97M-V": -0.04}, {"member": "MoO₂Cl₂ [dichlorodioxomolybdenum]", "note": "O–H* + MoO₂Cl₂ → O–MoO₂Cl* + HCl.", "r²SCAN+rVV10": -0.04, "rev-vdW-DF2": 0.12, "optB88-vdW": -0.04, "HSE06-D3(BJ)": 0.0, "ωB97M-V": 0.01}], "agreement": {"margin": 0.1, "all methods": {"on_each_member's_sign": {"agree": 2, "disagree": 0, "too_close_to_tell": 2}, "on_each_pair's_order": {"agree": 5, "disagree": 0, "too_close_to_tell": 1}}, "rev-vdW-DF2 against r²SCAN+rVV10": {"on_each_member's_sign": {"agree": 2, "disagree": 0, "too_close_to_tell": 2}, "on_each_pair's_order": {"agree": 6, "disagree": 0}, "mean_difference": 0.155, "mean_absolute_difference_as_percent_of_the_mean_size": 82.7, "mean_absolute_difference_in_changes_between_members_as_percent_of_their_mean_size": 28.6}, "optB88-vdW against r²SCAN+rVV10": {"on_each_member's_sign": {"agree": 3, "disagree": 0, "too_close_to_tell": 1}, "on_each_pair's_order": {"agree": 6, "disagree": 0}, "mean_difference": -0.0075, "mean_absolute_difference_as_percent_of_the_mean_size": 38.7, "mean_absolute_difference_in_changes_between_members_as_percent_of_their_mean_size": 42.9}, "HSE06-D3(BJ) against r²SCAN+rVV10": {"on_each_member's_sign": {"agree": 3, "disagree": 0, "too_close_to_tell": 1}, "on_each_pair's_order": {"agree": 6, "disagree": 0}, "mean_difference": 0.0425, "mean_absolute_difference_as_percent_of_the_mean_size": 33.3, "mean_absolute_difference_in_changes_between_members_as_percent_of_their_mean_size": 37.1}, "ωB97M-V against r²SCAN+rVV10": {"on_each_member's_sign": {"agree": 0, "disagree": 0, "too_close_to_tell": 2}, "on_each_pair's_order": {"agree": 0, "disagree": 0, "too_close_to_tell": 1}, "mean_difference": 0.09, "mean_absolute_difference_as_percent_of_the_mean_size": 85.7, "mean_absolute_difference_in_changes_between_members_as_percent_of_their_mean_size": 61.5}}}]}